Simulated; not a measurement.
{"property": "nucleation of a metal on a surface: a small cluster, flat against heaped", "metal": "Al", "atoms": 5, "substrate": "bare RuAl(110)", "series": ["Al clusters on bare RuAl(110), by the number of atoms", "Clusters of 5 atoms on bare RuAl(110), by the metal", "Clusters of 5 Al atoms, by the substrate"], "slab": "The slab was cut from the bulk crystal, with 4 atomic layers. The lowest 2 are held at the bulk's places. Its cell has 64 atoms. In r²SCAN+rVV10 this slab is slightly lower with weak magnetic moments, which may be an artefact of the functional.", "method": "Plane-wave PAW DFT, with a dipole correction, a 3×3 k-mesh and 0.15 eV of Gaussian smearing, from which the energies are extrapolated to none. PBEsol (cutoff 420 eV) chose the structures. r²SCAN+rVV10 (450 eV) and RPBE (420 eV) relaxed those again wherever they give a value, with no wider search. All are on r²SCAN+rVV10's lattice. In the DFT code each final energy had a search for lower electronic states with collinear spins, which doesn't try every magnetic order. There is no spin–orbit, zero-point or thermal term, and no vibrations were calculated. The free atom is in each method's lowest state, which needn't be the real atom's.", "search": "The learned potentials PET-MAD-S v1.6.0 and PET-OMat-S v1.0.0 (with D3) and a third one relaxed 470 random, grown and altered starts, and any that split or came within 4.3 Å of its periodic image was dropped. PBEsol at 420 eV on a 2×2 k-mesh shifted off Γ began to relax 20 of their low structures, and went on with 6, of which 3 had the full settings. A potential also chose some of the relaxations' steps, but every structure here ends on DFT's own forces (at most 0.06 eV/Å, or 0.08 in the other relaxed methods).", "definitions": "A cluster is heaped if an atom sits on top of others, or stands over 1.2 Å above one and clearly further from the slab, so an upright one counts. Any other is called flat, and can be tilted, puckered or even three-dimensional. Either may be a saddle. One under which a bond of the slab has parted counts apart, as reacted. Reactions, alloying and defects weren't searched for. But for their difference, the energies are of the lower of flat and heaped, and a positive binding is a gain.", "known_errors": "This method missed our own marks against measurements. In r²SCAN+rVV10, dimers' binding on metals had a median error of 47% (0.09 eV; always guessing the measured median gives 34%), too strong in 6 of 14, with the right sign in 10 of 11 changes over 0.1 eV. Lone atoms' binding, nearly all on metals, had a median error of 26% (0.53 eV; always guessing the measured median gives 15%), too strong in 21 of 26, with the right sign in 48 of 62 changes over 0.1 eV. Whether the flat cluster of six is the lower gave the observed wetting in 50 of 59 pairs, and wrongly said 'wets' in 9 and 'does not wet' in 0, while guessing that metals alone are wetted gets 50. No nitride, silica or passivated face was among these. A search of twice the effort from another seed, on 25 random pairs of this sort, ended over 0.1 eV lower for 8 of 129 structures and as much higher for 1 (by at most 1.2 eV, or 11% of that one's binding against free atoms). It found 6 forms that the first hadn't, and missed 3. With a denser mesh (and a metal one layer thicker) or a wider sheet, the binding per atom of 12 clusters of four against free atoms moved by at most 0.09 eV (2%). Heaped less flat moved by at most 0.11 eV (10% of its mean size), but for one case whose new search missed the lowest heap, by 2.0 eV.", "doubts": ["Some of these results are doubtful; see the notes after them."], "energies_eV": {"heaped less flat, for the whole cluster (positive if flat is lower)": {"PBEsol": 1.2, "r²SCAN+rVV10": 1.28, "RPBE": 0.85}, "binding per atom, against lone adatoms": {"PBEsol": -0.03, "r²SCAN+rVV10": 0.02, "RPBE": 0.0}, "binding of the last atom, against a lone adatom": {"PBEsol": 0.09, "r²SCAN+rVV10": 0.21, "RPBE": 0.09}, "energy per atom over the bulk metal": {"PBEsol": -0.74, "r²SCAN+rVV10": -0.81, "RPBE": -0.61}, "binding per atom, against free atoms": {"PBEsol": 4.55, "r²SCAN+rVV10": 4.55, "RPBE": 3.77}, "binding against two clusters, of 3 and 2 atoms": {"PBEsol": -0.21, "r²SCAN+rVV10": -0.12, "RPBE": -0.13}}, "agreement_on_the_sign": {"heaped less flat, for the whole cluster (positive if flat is lower)": "all 3 methods agree", "binding per atom, against lone adatoms": "too close to tell, as a value is within 0.04 eV of zero"}, "structures_in_PBEsol": {"surface_cell_ang": [[11.91, 0.0], [-5.95, 8.42]], "flat": {"shape": "planar", "raised_atoms": 0, "distances_between_neighbours_ang": [2.61, 2.61, 2.89, 2.89], "each_atom's_nearest_in_the_slab_ang": ["Ru 2.39, Ru 2.47", "Ru 2.39, Ru 2.47", "Al 2.52, Ru 2.67, Ru 2.67, Al 2.75", "Ru 2.38, Ru 2.42", "Ru 2.38, Ru 2.42"], "heights_over_the_clean_slab's_highest_atom_but_H_ang": [1.96, 1.96, 1.94, 1.89, 1.89], "largest_move_of_a_slab_atom_but_H_ang": 0.24, "bader_charge_e": 4.39, "atoms'_Hirshfeld_moments_muB": [0.0, 0.0, 0.0, 0.0, 0.0], "moment_of_the_cell_muB": 0.0, "work_function_eV": 4.08, "binding_within_the_cluster_lifted_off_and_frozen_eV": 7.53, "binding_of_that_frozen_cluster_to_the_slab_eV": 15.23, "distance_to_its_periodic_image_ang": 5.5, "atoms_from_its_middle_ang": ["Al 0.78 1.84 0.03", "Al 0.78 -1.83 0.03", "Al 2.64 0.00 0.01", "Al -2.10 -2.05 -0.04", "Al -2.10 2.05 -0.04"], "nearest_slab_atoms_ang": ["Ru -3.60 2.11 -1.88", "Ru -3.60 -2.11 -1.88", "Ru -0.58 2.14 -1.92", "Ru -0.58 -2.14 -1.92", "Ru 2.48 1.99 -1.75", "Ru 2.48 -2.00 -1.75", "Al 4.07 0.00 -2.06", "Al 0.86 0.00 -2.08", "Al -2.10 0.00 -2.00", "Al -2.10 -4.25 -1.91", "Al -2.10 4.25 -1.91", "Al 0.98 4.16 -1.89", "Al 0.98 -4.17 -1.89"]}, "heaped": {"shape": "three-dimensional", "raised_atoms": 1, "distances_between_neighbours_ang": [2.54, 2.55, 2.62, 2.94, 3.18, 3.22, 3.34], "each_atom's_nearest_in_the_slab_ang": ["Ru 2.39, Ru 2.51", "Ru 2.42, Ru 2.49", "Ru 2.38, Ru 2.39", "Ru 2.42, Al 2.74, Al 2.76", "Ru 3.73"], "heights_over_the_clean_slab's_highest_atom_but_H_ang": [1.94, 2.03, 1.86, 2.08, 3.77], "largest_move_of_a_slab_atom_but_H_ang": 0.16, "bader_charge_e": 3.58, "atoms'_Hirshfeld_moments_muB": [0.0, 0.0, 0.0, 0.0, 0.0], "moment_of_the_cell_muB": 0.0, "work_function_eV": 4.26, "binding_within_the_cluster_lifted_off_and_frozen_eV": 8.14, "binding_of_that_frozen_cluster_to_the_slab_eV": 13.43, "distance_to_its_periodic_image_ang": 5.6, "atoms_from_its_middle_ang": ["Al -2.58 0.68 -0.39", "Al 0.76 0.66 -0.30", "Al 3.69 0.77 -0.48", "Al -0.91 -2.06 -0.25", "Al -0.96 -0.06 1.43"], "nearest_slab_atoms_ang": ["Ru 5.21 0.77 -2.30", "Ru -3.96 0.79 -2.34", "Ru 2.13 0.79 -2.29", "Ru -0.89 -3.37 -2.29", "Ru -0.85 0.77 -2.20", "Al -2.40 -1.29 -2.42", "Al 0.66 -1.34 -2.41", "Al 3.67 2.89 -2.35", "Al 3.64 -1.33 -2.37", "Al -2.37 2.86 -2.33", "Al 0.63 2.91 -2.33"]}}, "lone_adatom": {"binding_against_the_free_atom_eV": {"PBEsol": 4.59, "r²SCAN+rVV10": 4.54, "RPBE": 3.77}, "in_PBEsol": {"each_atom's_nearest_in_the_slab_ang": ["Ru 2.39, Ru 2.39"], "heights_over_the_clean_slab's_highest_atom_but_H_ang": [1.83], "largest_move_of_a_slab_atom_but_H_ang": 0.08, "bader_charge_e": 0.98, "atoms'_Hirshfeld_moments_muB": [0.0], "moment_of_the_cell_muB": 0.0, "work_function_eV": 4.56}}, "free_atom's_unpaired_electrons": {"PBEsol": 1.0, "r²SCAN+rVV10": 1.0, "RPBE": 1.0}, "bulk_metal_cohesive_energy_eV": {"PBEsol": 3.81, "r²SCAN+rVV10": 3.74, "RPBE": 3.16}, "clean_slab_in_PBEsol": {"work_function_eV": 4.78}, "other_runs": "Those of the lone adatom, the clean slab and the other references are in this pair's record of two atoms, and each smaller cluster's in its own.", "notes_on_the_results": {"doubts": ["With 4 and 5 Al a learned potential gave a lower structure that came too near its periodic image, such as an endless chain, so a larger cell may hold a lower and longer shape.", "The program questioned the state or energy of the lone adatom in r²SCAN+rVV10 (unconfirmed_state) and the clean slab in r²SCAN+rVV10 (lower_energy_magnetic_state).", "The clean slab is magnetic in r²SCAN+rVV10, which may be an artefact, and the energies there include whatever of that magnetism the metal quenches."]}, "run_times": ["relaxations with a learned potential, and not DFT, 5 runs (69 atoms): 1 to 13 s each on one shared H100.", "search for a cluster's structures on the learned potential PET-MAD-S v1.6.0 (69 atoms): 403 s on 8 vCPUs (AMD EPYC).", "search for a cluster's structures on the learned potential PET-OMat-S v1.0.0 (69 atoms): 207 s on 8 vCPUs (Intel Xeon).", "PBEsol points of a first look at a cluster, in the DFT code, 9 runs (69 atoms): 8 to 10 s each on one H100.", "PBEsol points of a first look at a cluster (first steps chosen on PET-OMat-S v1.0.0, corrected to them), in the DFT code, 6 runs (69 atoms): 14 to 19 s each on one H100.", "PBEsol points of a first look at a cluster (first steps chosen on PET-MAD-S v1.6.0, corrected to them), in the DFT code, 5 runs (69 atoms): 16 to 25 s each on one H100.", "PBEsol points that relax a cluster, with the search for lower states (first steps chosen on PET-OMat-S v1.0.0, corrected to them), in the DFT code, 2 runs (69 atoms): 22 s each on one H100.", "PBEsol points that relax a cluster, with the search for lower states (first steps chosen on PET-MAD-S v1.6.0, corrected to them), in the DFT code (69 atoms): 24 s on one H100.", "r²SCAN+rVV10 points that relax a cluster, with the search for lower states (first steps chosen on PET-OMat-S v1.0.0, corrected to them), in the DFT code (69 atoms): 39 s on one H100.", "RPBE points that relax a cluster, with the search for lower states (first steps chosen on PET-OMat-S v1.0.0, corrected to them), in the DFT code (69 atoms): 24 s on one H100.", "PBEsol single points of a cluster lifted off its slab, with the search for lower states, in the DFT code, 2 runs (5 atoms): 10 to 11 s each on one H100.", "r²SCAN+rVV10 points that relax a cluster, with the search for lower states (first steps chosen on PET-MAD-S v1.6.0, corrected to them), in the DFT code (69 atoms): 44 s on one H100.", "RPBE points that relax a cluster, with the search for lower states (first steps chosen on PET-MAD-S v1.6.0, corrected to them), in the DFT code (69 atoms): 28 s on one H100."]}